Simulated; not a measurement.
{"material": "F-43m SiC(110) on Cmc2₁ Si₂N₂O(110)", "family": "junctions of semiconductors and insulators", "design": {"substrate": "Si2N2O", "film": "SiC", "fit": 1}, "method": "One abrupt interface between two stoichiometric slabs in vacuum, at 0 K, with the film strained to the substrate. Each crystal was relaxed beforehand in r²SCAN+rVV10 in VASP. The learned potential PET-MAD ranked its faces and endings, and with D3 chose the arrangement, and but for a ferromagnet set the film's thinning and inner displacements and each slab's far face, which DFT holds as they are. r²SCAN+rVV10 in our DFT code (PAW, 480 eV, dipole correction) relaxed up to 6 Å on each side of the interface, and the same atoms of each slab alone, for up to three pairs of endings. The values are those of the pair with the highest work of separation less what its two cuts cost in the potential. Band edges are those of the unstrained bulk crystals in HSE06, plus any spin–orbit shift from r²SCAN in VASP, lined up by the atoms' potentials in each slab's middle, and followed to the interface along any field there.", "check_against_measurements": {"summary": "The valence offsets were compared with published measurements on 103 pairs, whatever face was measured, and the conduction offsets on 40, many of them derived from measured gaps. They were 0.91 and 0.93 eV off (root mean square). Half of the valence offsets were within 0.38 eV, but 19 missed by over 1 eV, and the worst by 3.9 eV. Sorted afterwards, those with a face that is said to be made neutral by a partly filled plane, or with a warning of a field, did no better than predicting no change, and those with a gap of over 6 eV were about 1.2 eV off. The work and the dipole are unchecked. About a fifth of the library was added after this comparison: most of its magnets, ordered alloys and semimetals, every crystal of over 24 atoms, and those with Pr, Nd or a noble gas.", "properties": {"valence offset": {"bar": "missed, with a mean error in a change of 0.92 eV, against a bar of 0.35 and 1.76 for predicting no change", "least_change_taken_as_resolved": "0.95 eV"}, "conduction offset": {"bar": "missed, with a mean error in a change of 0.70 eV, against a bar of 0.35 and 1.42 for predicting no change", "least_change_taken_as_resolved": "0.95 eV"}}}, "known_limit": "Our DFT code often warns that a k-mesh, which is shifted off Γ, lacks the crystal's symmetry. For 107 bulk crystals with that warning, the HSE06 gaps were within 0.1 eV of VASP's. Its effect on the slabs is untested.", "warnings": ["Nothing tests whether the two crystals would react, or whether this interface could be grown. Other faces, endings or oxygen contents can give very different values."], "substrate": {"formula": "Si2N2O", "space_group": "Cmc2_1", "lattice_lengths_A": [8.874, 5.489, 4.849], "face": "(110)", "cells_in_the_ending": 1, "outer_planes_before_relaxing": "SiN, O at 0.6 Å, N at 1.2 Å, Si₂ at 1.6 Å", "hse06_gap_eV": 6.65, "spin_orbit_coupling_included": false, "bare_ionisation_energy_eV": 7.83, "bare_electron_affinity_eV": 1.18}, "film": {"formula": "SiC", "space_group": "F-43m", "lattice_lengths_A": [4.35, 4.35, 4.35], "face": "(110)", "cells_in_the_ending": 1, "outer_planes_before_relaxing": "SiC, SiC at 1.5 Å", "hse06_gap_eV": 2.22, "spin_orbit_coupling_included": false, "bare_ionisation_energy_eV": 6.52, "bare_electron_affinity_eV": 4.3}, "fit": "6 cells of SiC(110) on 3 of Si₂N₂O(110), with [1-1-2] along [1-10], in 75.9 Å² and 264 atoms; the film is strained by −2.1% and −3.5% in the plane and +1.0% along its normal", "values": {"valence_offset_eV": 1.42, "conduction_offset_eV": -3.01, "work_of_separation_J_per_m2": 2.32, "shortest_distance_across_A": 1.48, "interface_dipole_eV": 0.11, "alignment": "straddling (type I), with the lower conduction edge in SiC and the higher valence edge in SiC"}, "standard_errors": {}, "definitions": {"valence_offset_eV": "The film's valence edge less the substrate's.", "conduction_offset_eV": "The film's conduction edge less the substrate's.", "work_of_separation_J_per_m2": "The energy to part the interface into two relaxed slabs, with the film still strained.", "shortest_distance_across_A": "The shortest distance between an atom of the substrate and one of the film.", "interface_dipole_eV": "How far joining raises the film's levels against the substrate's, from where a common vacuum level puts them."}, "search": ["the learned potential PET-MAD, with D3's dispersion, relaxed 32 placings, and has a work of separation of 2.31 J/m² for this one", "Si₂N₂O ends, before relaxing and in one cell of its face, in SiN, O at 0.6 Å, N at 1.2 Å, Si₂ at 1.6 Å", "SiC ends, before relaxing and in one cell of its face, in SiC, SiC at 1.5 Å"], "other_endings": [], "bonding": "shortest distance across 1.48 Å (C–N, the film's atom first); contacts within 1.17 times their covalent radii and 0.7 Å of both atoms' shortest: C–N 1.3 per nm² at 1.48 Å, Si–N 2.6 per nm² at 1.76–1.78 Å, C–Si 2.6 per nm² at 1.87–1.88 Å, Si–Si 1.3 per nm² at 2.23 Å", "structure": {"cell_A": [[0.0, 5.217, 0.0], [-14.547, 0.0, 0.0], [0.0, 0.0, 50.4]], "symbols": "N Si O N Si Si N O Si N N Si O N Si Si N O Si N N Si O N Si Si N O Si N N Si O N Si Si N O Si N N Si O N Si Si N O Si N N Si O N Si Si N O Si N N Si O N Si Si N O Si N N Si O N Si Si N O Si N N Si O N Si Si N O Si N N Si O N Si Si N O Si N N Si O N Si Si N O Si N N Si O N Si Si N O Si N Si C Si C Si C Si C Si C Si C Si C Si C Si C Si C Si C Si C Si C Si C Si C Si C Si C Si C Si C Si C Si C Si C Si C Si C Si C Si C Si C Si C Si C Si C Si C Si C Si C Si C Si C Si C Si C Si C Si C Si C Si C Si C Si C Si C Si C Si C Si C Si C Si C Si C Si C Si C Si C Si C Si C Si C Si C Si C Si C Si C Si C Si C Si C Si C Si C Si C Si C Si C Si C Si C Si C Si C", "substrate_atoms": 120, "positions_from_the_learned_potential_A": [[-8.97, 2.26, 7.26], [-7.47, 2.62, 7.68], [-6.88, 4.1, 7.79], [-6.52, 1.46, 8.42], [-4.82, 1.68, 8.66], [-7.27, 0.01, 8.94], [-8.95, 0.19, 9.23], [-9.48, 2.77, 9.9], [-4.85, 4.31, 10.35], [-6.53, 4.71, 10.41], [-8.95, 4.51, 11.89], [-7.28, 4.88, 11.95], [-7.02, 1.17, 12.48], [-6.52, 3.77, 13.04], [-4.85, 4.01, 13.36], [-7.27, 2.33, 13.59], [-8.95, 2.56, 13.91], [-9.44, 5.16, 14.47], [-4.85, 1.45, 15.01], [-6.52, 1.84, 15.07], [-8.95, 1.61, 16.55], [-7.27, 1.99, 16.61], [-7.02, 3.5, 17.15], [-6.52, 0.89, 17.71], [-4.85, 1.12, 18.03], [-7.27, 4.66, 18.26], [-8.95, 4.89, 18.58], [-9.44, 2.27, 19.14], [-4.86, 3.78, 19.66], [-6.53, 4.22, 19.73], [-9.0, 4.02, 21.26], [-7.3, 4.39, 21.26], [-7.05, 0.65, 21.86], [-6.52, 3.24, 22.21], [-4.88, 3.52, 22.63], [-7.28, 1.88, 22.9], [-8.99, 1.96, 23.15], [-9.26, 4.52, 24.07], [-4.92, 1.07, 24.28], [-6.48, 1.82, 24.38], [-4.12, 2.26, 7.26], [-2.62, 2.62, 7.68], [-2.03, 4.1, 7.79], [-1.67, 1.46, 8.42], [-14.52, 1.68, 8.66], [-2.42, 0.01, 8.94], [-4.1, 0.19, 9.23], [-4.63, 2.77, 9.9], [-0.0, 4.31, 10.35], [-1.68, 4.71, 10.41], [-4.1, 4.51, 11.89], [-2.43, 4.88, 11.95], [-2.17, 1.17, 12.48], [-1.68, 3.77, 13.04], [-0.0, 4.01, 13.36], [-2.43, 2.33, 13.59], [-4.1, 2.56, 13.91], [-4.59, 5.16, 14.47], [-0.0, 1.45, 15.01], [-1.68, 1.84, 15.07], [-4.1, 1.61, 16.55], [-2.43, 1.99, 16.61], [-2.17, 3.5, 17.15], [-1.68, 0.89, 17.71], [-0.0, 1.12, 18.03], [-2.43, 4.66, 18.26], [-4.1, 4.89, 18.58], [-4.59, 2.27, 19.14], [-14.53, 3.78, 19.67], [-1.64, 4.2, 19.75], [-4.06, 3.89, 21.16], [-2.4, 4.17, 21.3], [-2.16, 0.32, 22.14], [-1.62, 2.92, 22.23], [-14.53, 3.12, 22.58], [-2.44, 1.65, 23.02], [-4.04, 2.15, 23.26], [-4.82, 4.88, 23.46], [-0.02, 0.52, 24.28], [-1.63, 1.19, 24.56], [-13.82, 2.26, 7.26], [-12.32, 2.62, 7.68], [-11.73, 4.1, 7.79], [-11.37, 1.46, 8.42], [-9.67, 1.68, 8.66], [-12.12, 0.01, 8.94], [-13.8, 0.19, 9.23], [-14.33, 2.77, 9.9], [-9.7, 4.31, 10.35], [-11.38, 4.71, 10.41], [-13.8, 4.51, 11.89], [-12.13, 4.88, 11.95], [-11.87, 1.17, 12.48], [-11.37, 3.77, 13.04], [-9.7, 4.01, 13.36], [-12.12, 2.33, 13.59], [-13.8, 2.56, 13.91], [-14.29, 5.16, 14.47], [-9.7, 1.45, 15.01], [-11.37, 1.84, 15.07], [-13.8, 1.61, 16.55], [-12.12, 1.99, 16.61], [-11.87, 3.5, 17.15], [-11.37, 0.89, 17.71], [-9.7, 1.12, 18.03], [-12.12, 4.66, 18.26], [-13.8, 4.89, 18.58], [-14.29, 2.27, 19.14], [-9.7, 3.79, 19.69], [-11.38, 4.13, 19.75], [-13.75, 3.79, 21.21], [-12.1, 4.24, 21.32], [-11.84, 0.55, 21.82], [-11.38, 3.16, 22.5], [-9.7, 3.46, 22.75], [-12.06, 1.62, 23.03], [-13.78, 1.72, 23.28], [-14.43, 4.24, 23.74], [-9.62, 0.95, 24.4], [-11.33, 0.98, 24.45], [-2.4, 0.83, 42.88], [-1.68, 4.48, 43.14], [-2.27, 3.62, 41.61], [-1.68, 1.88, 41.56], [-2.27, 1.0, 39.99], [-1.69, 4.47, 40.01], [-2.27, 3.62, 38.46], [-1.69, 1.87, 38.45], [-2.27, 1.01, 36.9], [-1.69, 4.47, 36.9], [-2.27, 3.62, 35.35], [-1.69, 1.86, 35.35], [-2.27, 1.01, 33.8], [-1.69, 4.47, 33.8], [-2.27, 3.62, 32.25], [-1.69, 1.86, 32.24], [-2.28, 1.02, 30.69], [-1.68, 4.49, 30.67], [-2.29, 3.64, 29.14], [-1.66, 1.9, 29.11], [-2.28, 1.02, 27.58], [-1.64, 4.51, 27.51], [-2.44, 3.54, 26.17], [-1.55, 2.0, 25.79], [-4.82, 2.57, 42.88], [-4.11, 1.0, 43.14], [-4.7, 0.14, 41.61], [-4.1, 3.62, 41.56], [-4.7, 2.74, 39.99], [-4.11, 0.99, 40.01], [-4.7, 0.14, 38.46], [-4.11, 3.61, 38.45], [-4.7, 2.75, 36.9], [-4.11, 1.0, 36.9], [-4.7, 0.14, 35.35], [-4.11, 3.6, 35.35], [-4.7, 2.75, 33.8], [-4.11, 1.0, 33.8], [-4.7, 0.14, 32.25], [-4.11, 3.6, 32.24], [-4.7, 2.73, 30.7], [-4.11, 0.99, 30.71], [-4.71, 0.11, 29.18], [-4.11, 3.58, 29.15], [-4.73, 2.7, 27.58], [-4.08, 0.98, 27.67], [-4.78, 5.21, 26.22], [-4.14, 3.53, 26.07], [-9.67, 0.83, 42.88], [-8.96, 4.48, 43.14], [-9.55, 3.62, 41.61], [-8.95, 1.88, 41.56], [-9.55, 1.0, 39.99], [-8.96, 4.47, 40.01], [-9.55, 3.62, 38.46], [-8.96, 1.87, 38.45], [-9.55, 1.01, 36.9], [-8.96, 4.47, 36.9], [-9.55, 3.62, 35.35], [-8.96, 1.86, 35.35], [-9.55, 1.01, 33.8], [-8.96, 4.47, 33.8], [-9.55, 3.62, 32.25], [-8.96, 1.86, 32.24], [-9.55, 0.99, 30.7], [-8.96, 4.46, 30.7], [-9.56, 3.58, 29.16], [-8.97, 1.82, 29.13], [-9.56, 0.95, 27.58], [-8.99, 4.4, 27.57], [-9.69, 3.47, 26.12], [-8.97, 1.76, 25.95], [-7.25, 4.31, 42.88], [-6.53, 2.74, 43.14], [-7.12, 1.88, 41.61], [-6.52, 0.14, 41.56], [-7.12, 4.48, 39.99], [-6.54, 2.73, 40.01], [-7.12, 1.88, 38.46], [-6.53, 0.13, 38.45], [-7.12, 4.49, 36.9], [-6.53, 2.73, 36.9], [-7.12, 1.88, 35.35], [-6.53, 0.13, 35.35], [-7.12, 4.49, 33.8], [-6.53, 2.73, 33.8], [-7.12, 1.88, 32.25], [-6.53, 0.13, 32.24], [-7.12, 4.45, 30.72], [-6.54, 2.7, 30.68], [-7.12, 1.8, 29.13], [-6.54, 0.05, 29.19], [-7.14, 4.35, 27.63], [-6.56, 2.62, 27.56], [-7.11, 1.63, 26.0], [-6.55, 5.2, 26.24], [-12.1, 2.57, 42.88], [-11.38, 1.0, 43.14], [-11.97, 0.14, 41.61], [-11.37, 3.62, 41.56], [-11.97, 2.74, 39.99], [-11.39, 0.99, 40.01], [-11.97, 0.14, 38.46], [-11.38, 3.61, 38.45], [-11.97, 2.75, 36.9], [-11.38, 1.0, 36.9], [-11.97, 0.14, 35.35], [-11.38, 3.6, 35.35], [-11.97, 2.75, 33.8], [-11.38, 1.0, 33.8], [-11.97, 0.14, 32.25], [-11.38, 3.6, 32.24], [-11.96, 2.77, 30.7], [-11.39, 1.01, 30.69], [-11.95, 0.18, 29.12], [-11.38, 3.64, 29.16], [-11.92, 2.84, 27.56], [-11.39, 1.06, 27.54], [-11.94, 0.2, 25.92], [-11.43, 3.7, 26.03], [-14.52, 4.31, 42.88], [-13.8, 2.74, 43.14], [-14.4, 1.88, 41.61], [-13.8, 0.14, 41.56], [-14.4, 4.48, 39.99], [-13.81, 2.73, 40.01], [-14.4, 1.88, 38.46], [-13.81, 0.13, 38.45], [-14.4, 4.49, 36.9], [-13.81, 2.73, 36.9], [-14.4, 1.88, 35.35], [-13.81, 0.13, 35.35], [-14.4, 4.49, 33.8], [-13.81, 2.73, 33.8], [-14.4, 1.88, 32.25], [-13.81, 0.13, 32.24], [-14.39, 4.52, 30.69], [-13.8, 2.78, 30.72], [-14.38, 1.95, 29.2], [-13.8, 0.21, 29.12], [-14.37, 4.64, 27.54], [-13.76, 2.92, 27.7], [-14.38, 2.02, 26.35], [-13.78, 0.39, 25.96]], "relaxed_positions_A": [[-8.97, 2.26, 7.26], [-7.47, 2.62, 7.68], [-6.88, 4.1, 7.79], [-6.52, 1.46, 8.42], [-4.82, 1.68, 8.66], [-7.27, 0.01, 8.94], [-8.95, 0.19, 9.23], [-9.48, 2.77, 9.9], [-4.85, 4.31, 10.35], [-6.53, 4.71, 10.41], [-8.95, 4.51, 11.89], [-7.28, 4.88, 11.95], [-7.02, 1.17, 12.48], [-6.52, 3.77, 13.04], [-4.85, 4.01, 13.36], [-7.27, 2.33, 13.59], [-8.95, 2.56, 13.91], [-9.44, 5.16, 14.47], [-4.85, 1.45, 15.01], [-6.52, 1.84, 15.07], [-8.95, 1.61, 16.55], [-7.27, 1.99, 16.61], [-7.02, 3.5, 17.15], [-6.52, 0.89, 17.71], [-4.85, 1.12, 18.03], [-7.27, 4.66, 18.26], [-8.95, 4.89, 18.58], [-9.44, 2.27, 19.14], [-4.86, 3.78, 19.66], [-6.53, 4.22, 19.73], [-9.0, 4.02, 21.26], [-7.3, 4.4, 21.26], [-7.04, 0.66, 21.87], [-6.53, 3.25, 22.23], [-4.88, 3.51, 22.63], [-7.28, 1.89, 22.91], [-8.99, 2.0, 23.17], [-9.27, 4.57, 24.02], [-4.92, 1.05, 24.29], [-6.49, 1.78, 24.39], [-4.12, 2.26, 7.26], [-2.62, 2.62, 7.68], [-2.03, 4.1, 7.79], [-1.67, 1.46, 8.42], [-14.52, 1.68, 8.66], [-2.42, 0.01, 8.94], [-4.1, 0.19, 9.23], [-4.63, 2.77, 9.9], [-0.0, 4.31, 10.35], [-1.68, 4.71, 10.41], [-4.1, 4.51, 11.89], [-2.43, 4.88, 11.95], [-2.17, 1.17, 12.48], [-1.68, 3.77, 13.04], [-0.0, 4.01, 13.36], [-2.43, 2.33, 13.59], [-4.1, 2.56, 13.91], [-4.59, 5.16, 14.47], [-0.0, 1.45, 15.01], [-1.68, 1.84, 15.07], [-4.1, 1.61, 16.55], [-2.43, 1.99, 16.61], [-2.17, 3.5, 17.15], [-1.68, 0.89, 17.71], [-0.0, 1.12, 18.03], [-2.43, 4.66, 18.26], [-4.1, 4.89, 18.58], [-4.59, 2.27, 19.14], [-14.53, 3.78, 19.67], [-1.65, 4.2, 19.75], [-4.06, 3.89, 21.16], [-2.4, 4.17, 21.3], [-2.14, 0.32, 22.15], [-1.63, 2.92, 22.23], [-14.53, 3.12, 22.59], [-2.45, 1.65, 23.03], [-4.05, 2.13, 23.27], [-4.79, 4.85, 23.48], [-0.02, 0.5, 24.3], [-1.64, 1.19, 24.56], [-13.82, 2.26, 7.26], [-12.32, 2.62, 7.68], [-11.73, 4.1, 7.79], [-11.37, 1.46, 8.42], [-9.67, 1.68, 8.66], [-12.12, 0.01, 8.94], [-13.8, 0.19, 9.23], [-14.33, 2.77, 9.9], [-9.7, 4.31, 10.35], [-11.38, 4.71, 10.41], [-13.8, 4.51, 11.89], [-12.13, 4.88, 11.95], [-11.87, 1.17, 12.48], [-11.37, 3.77, 13.04], [-9.7, 4.01, 13.36], [-12.12, 2.33, 13.59], [-13.8, 2.56, 13.91], [-14.29, 5.16, 14.47], [-9.7, 1.45, 15.01], [-11.37, 1.84, 15.07], [-13.8, 1.61, 16.55], [-12.12, 1.99, 16.61], [-11.87, 3.5, 17.15], [-11.37, 0.89, 17.71], [-9.7, 1.12, 18.03], [-12.12, 4.66, 18.26], [-13.8, 4.89, 18.58], [-14.29, 2.27, 19.14], [-9.71, 3.79, 19.68], [-11.39, 4.14, 19.75], [-13.76, 3.8, 21.22], [-12.1, 4.24, 21.32], [-11.83, 0.55, 21.83], [-11.38, 3.17, 22.51], [-9.7, 3.49, 22.75], [-12.06, 1.62, 23.04], [-13.78, 1.71, 23.3], [-14.43, 4.23, 23.76], [-9.61, 0.97, 24.41], [-11.33, 1.0, 24.47], [-2.4, 0.84, 42.94], [-1.68, 4.49, 43.2], [-2.27, 3.63, 41.67], [-1.67, 1.9, 41.62], [-2.27, 1.02, 40.05], [-1.68, 4.48, 40.07], [-2.27, 3.63, 38.52], [-1.68, 1.88, 38.51], [-2.27, 1.02, 36.96], [-1.68, 4.49, 36.96], [-2.27, 3.63, 35.41], [-1.68, 1.88, 35.41], [-2.27, 1.02, 33.86], [-1.68, 4.49, 33.86], [-2.27, 3.63, 32.31], [-1.68, 1.88, 32.31], [-2.28, 1.04, 30.75], [-1.68, 4.51, 30.73], [-2.29, 3.66, 29.18], [-1.66, 1.92, 29.17], [-2.28, 1.04, 27.65], [-1.63, 4.53, 27.56], [-2.43, 3.55, 26.21], [-1.5, 2.04, 25.76], [-4.82, 2.58, 42.94], [-4.1, 1.02, 43.2], [-4.69, 0.16, 41.67], [-4.1, 3.64, 41.62], [-4.7, 2.76, 40.05], [-4.11, 1.01, 40.07], [-4.69, 0.16, 38.52], [-4.11, 3.62, 38.51], [-4.7, 2.76, 36.96], [-4.11, 1.01, 36.96], [-4.7, 0.15, 35.41], [-4.11, 3.62, 35.41], [-4.7, 2.76, 33.86], [-4.11, 1.01, 33.86], [-4.7, 0.15, 32.31], [-4.11, 3.62, 32.31], [-4.7, 2.75, 30.75], [-4.1, 1.01, 30.76], [-4.71, 0.13, 29.23], [-4.12, 3.6, 29.2], [-4.73, 2.71, 27.61], [-4.08, 1.0, 27.7], [-4.78, 5.24, 26.26], [-4.13, 3.56, 26.13], [-9.67, 0.84, 42.94], [-8.95, 4.49, 43.2], [-9.54, 3.63, 41.67], [-8.95, 1.9, 41.62], [-9.54, 1.02, 40.05], [-8.96, 4.48, 40.07], [-9.54, 3.63, 38.52], [-8.96, 1.88, 38.51], [-9.54, 1.02, 36.96], [-8.96, 4.49, 36.96], [-9.54, 3.63, 35.41], [-8.96, 1.88, 35.41], [-9.54, 1.02, 33.86], [-8.96, 4.49, 33.86], [-9.54, 3.63, 32.31], [-8.96, 1.88, 32.31], [-9.54, 1.0, 30.75], [-8.96, 4.47, 30.76], [-9.55, 3.59, 29.22], [-8.96, 1.83, 29.18], [-9.55, 0.96, 27.62], [-8.98, 4.4, 27.64], [-9.66, 3.46, 26.19], [-8.97, 1.75, 25.99], [-7.24, 4.32, 42.94], [-6.53, 2.76, 43.2], [-7.12, 1.89, 41.67], [-6.52, 0.16, 41.62], [-7.12, 4.5, 40.05], [-6.53, 2.74, 40.07], [-7.12, 1.89, 38.52], [-6.53, 0.14, 38.51], [-7.12, 4.5, 36.96], [-6.53, 2.75, 36.96], [-7.12, 1.89, 35.41], [-6.53, 0.14, 35.41], [-7.12, 4.5, 33.86], [-6.53, 2.75, 33.86], [-7.12, 1.89, 32.31], [-6.53, 0.14, 32.31], [-7.12, 4.47, 30.77], [-6.54, 2.71, 30.74], [-7.12, 1.81, 29.18], [-6.54, 0.06, 29.24], [-7.13, 4.36, 27.68], [-6.56, 2.62, 27.61], [-7.1, 1.63, 26.04], [-6.57, 5.18, 26.27], [-12.09, 2.58, 42.94], [-11.38, 1.02, 43.2], [-11.97, 0.16, 41.67], [-11.37, 3.64, 41.62], [-11.97, 2.76, 40.05], [-11.38, 1.01, 40.07], [-11.97, 0.16, 38.52], [-11.38, 3.62, 38.51], [-11.97, 2.76, 36.96], [-11.38, 1.01, 36.96], [-11.97, 0.15, 35.41], [-11.38, 3.62, 35.41], [-11.97, 2.76, 33.86], [-11.38, 1.01, 33.86], [-11.97, 0.15, 32.31], [-11.38, 3.62, 32.31], [-11.96, 2.78, 30.76], [-11.38, 1.02, 30.75], [-11.94, 0.19, 29.17], [-11.38, 3.64, 29.22], [-11.91, 2.84, 27.61], [-11.38, 1.06, 27.58], [-11.93, 0.21, 25.96], [-11.42, 3.69, 26.07], [-14.52, 4.32, 42.94], [-13.8, 2.76, 43.2], [-14.39, 1.89, 41.67], [-13.79, 0.16, 41.62], [-14.39, 4.5, 40.05], [-13.81, 2.74, 40.07], [-14.39, 1.89, 38.52], [-13.8, 0.14, 38.51], [-14.39, 4.5, 36.96], [-13.8, 2.75, 36.96], [-14.39, 1.89, 35.41], [-13.8, 0.14, 35.41], [-14.39, 4.5, 33.86], [-13.8, 2.75, 33.86], [-14.39, 1.89, 32.31], [-13.8, 0.14, 32.31], [-14.39, 4.54, 30.74], [-13.8, 2.79, 30.78], [-14.38, 1.97, 29.25], [-13.79, 0.23, 29.17], [-14.36, 4.66, 27.59], [-13.76, 2.93, 27.74], [-14.33, 2.04, 26.35], [-13.78, 0.38, 25.99]], "largest_force_eV_per_A": 0.082}, "run_times": ["structure search with the learned potential PET-MAD and D3 (264 atoms): 793 s on 16 vCPUs (AMD EPYC).", "r²SCAN+rVV10 potentials and edges of a bulk crystal in our DFT code, 2 runs (2 to 10 atoms): 6 to 12 s each on 16 vCPUs (AMD EPYC, Intel Xeon).", "HSE06 band edges of a bulk crystal in our DFT code, 2 runs (2 to 10 atoms): 7 to 8 s each on 16 vCPUs (AMD EPYC, Intel Xeon).", "r²SCAN+rVV10 relaxation of a slab in our DFT code, 3 runs (120 to 264 atoms): 77 to 809 s each on 16 vCPUs (AMD EPYC, Intel Xeon).", "r²SCAN+rVV10 single point of a slab in our DFT code, 3 runs (120 to 264 atoms): 38 to 157 s each on 16 vCPUs (AMD EPYC)."]}